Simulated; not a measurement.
{"formula": "FrCuAlF6", "space_group": "Imma", "property": "band gap", "method": {"name": "HSE06, without phonons or spin–orbit coupling, but for the values that name the coupling", "program": "dft", "known_error": "In our tests on 44 magnetic insulators of 3d metals, HSE06 missed the measured gap, mostly an edge of absorption, by 0.7 eV on average, and was usually too wide."}, "notes": ["HSE06's band edges were sought on its k-mesh, at points where the ground state's bands lie at or near their edges, and where its own levels pointed to a narrower gap. So a place that symmetry doesn't fix is usually taken from those bands, and is only rough.", "Excitations within a partly filled d shell can absorb light far below this gap.", "That is with the moments along c, and is only an estimate, since a magnet's band edges may be other states in the two methods.", "Coordinates of k are in the reciprocal axes of the conventional cell.", "The remaining notes are on the crystal's structure and ground state.", "Nearly all the compounds of Fr from which the hull is built are copies of like elements' compounds, so a missing competing phase is likelier than usual.", "r²SCAN can choose the wrong magnetic order, or give one to a crystal that really has none."], "structure": {"cell": {"a": 7.081, "b": 7.161, "c": 10.328}, "sites": [["Fr", "4e", 0, 0.25, 0.6293], ["Cu", "4c", 0.25, 0.25, 0.25], ["Al", "4a", 0, 0, 0], ["F", "4e", 0, 0.25, 0.3169], ["F", "4e", 0, 0.25, 0.9548], ["F", "16j", 0.1797, 0.041, 0.1187]], "relaxed_in": "r²SCAN", "starting_structure": "a guess, made by putting other elements into another crystal's structure, with its cell estimated from like compounds, by learned potentials and a fit to DFT's volumes"}, "values": {"band_gap_eV": 4.65, "gap_type": "indirect", "valence_top_at": "zone-boundary point k = (0, 0, 1)", "conduction_bottom_at": "zone-boundary point k = (0.5, 0, 0.5)", "least_direct_gap_eV": 4.68, "least_direct_gap_at": "near k = (0.55, 0, 0)", "band_gap_with_spin_orbit_eV": 4.64, "sizes_of_the_largest_moments_within_atomic_spheres_μB": {"Cu": 0.84}}, "ground_state": {"method": "r²SCAN", "program": "dft", "energy_above_hull_meV_per_atom": 0, "band_gap_eV": 1.2, "band_gap_with_spin_orbit_eV": 1.19, "magnetic_order": "antiferromagnetic"}, "notes_on_the_results": {"notes": ["The gap with spin–orbit coupling is HSE06's, less the 0.01 eV that the coupling takes from the gap in r²SCAN on this structure."]}, "run_times": {"this_property": ["HSE06 single point with band energies (18 atoms, 3×3×3 k-mesh, bands at 6 k-points, spin-polarised): 27 s on 32 vCPUs (Intel Xeon)."]}}